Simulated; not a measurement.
{"property": "nucleation of a metal on a surface: a small cluster, flat against heaped", "metal": "Zn", "atoms": 6, "substrate": "W(110)", "series": ["Zn clusters on W(110), by the number of atoms", "Clusters of 6 atoms on W(110), by the metal", "Clusters of 6 Zn atoms, by the substrate"], "slab": "The slab was cut from the bulk crystal, and its lowest 48 atoms are held. Its cell has 96 atoms.", "method": "Plane-wave PAW DFT, with a dipole correction, a 3×3 k-mesh and 0.15 eV of Gaussian smearing, from which the energies are extrapolated to none. r²SCAN+rVV10 (cutoff 450 eV) chose the structures. RPBE (420 eV) and PBEsol (420 eV) relaxed those again wherever they give a value, with no wider search. Each of these has its own lattice constant. In the DFT code each final energy had a search for lower electronic states with collinear spins, which doesn't try every magnetic order. There is no spin–orbit, zero-point or thermal term, and no vibrations were calculated. The free atom is in each method's lowest state, which needn't be the real atom's.", "search": "The learned potentials PET-MAD-S v1.6.0 and PET-OMat-S v1.0.0 (with D3) relaxed 200 random, grown and altered starts, and any that split or came within 4.3 Å of its periodic image was dropped. r²SCAN+rVV10 at 450 eV on a 2×2 k-mesh shifted off Γ began to relax 16 of their low structures, and went on with 6, of which 3 had the full settings. A potential also chose some of the relaxations' steps, but every structure here ends on DFT's own forces (at most 0.06 eV/Å, or 0.08 in the other relaxed methods).", "definitions": "A cluster is heaped if an atom sits on top of others, or stands over 1.2 Å above one and clearly further from the slab, so an upright one counts. Any other is called flat, and can be tilted, puckered or even three-dimensional. Either may be a saddle. One under which a bond of the slab has parted counts apart, as reacted. Reactions, alloying and defects weren't searched for. But for their difference, the energies are of the lower of flat and heaped, and a positive binding is a gain.", "known_errors": "This method missed our own marks against measurements. In r²SCAN+rVV10, dimers' binding on metals had a median error of 47% (0.09 eV; always guessing the measured median gives 34%), too strong in 6 of 14, with the right sign in 10 of 11 changes over 0.1 eV. Lone atoms' binding, nearly all on metals, had a median error of 26% (0.53 eV; always guessing the measured median gives 15%), too strong in 21 of 26, with the right sign in 48 of 62 changes over 0.1 eV. Whether the flat cluster of six is the lower gave the observed wetting in 50 of 59 pairs, and wrongly said 'wets' in 9 and 'does not wet' in 0, while guessing that metals alone are wetted gets 50. No nitride, silica or passivated face was among these. A search of twice the effort from another seed, on 25 random pairs of this sort, ended over 0.1 eV lower for 8 of 129 structures and as much higher for 1 (by at most 1.2 eV, or 11% of that one's binding against free atoms). It found 6 forms that the first hadn't, and missed 3. With a denser mesh (and a metal one layer thicker) or a wider sheet, the binding per atom of 12 clusters of four against free atoms moved by at most 0.09 eV (2%). Heaped less flat moved by at most 0.11 eV (10% of its mean size), but for one case whose new search missed the lowest heap, by 2.0 eV.", "doubts": ["Some of these results are doubtful; see the notes after them."], "energies_eV": {"heaped less flat, for the whole cluster (positive if flat is lower)": {"r²SCAN+rVV10": 1.2, "RPBE": 0.93, "PBEsol": 1.09}, "binding per atom, against lone adatoms": {"r²SCAN+rVV10": 0.26, "RPBE": 0.16, "PBEsol": 0.25}, "binding of the last atom, against a lone adatom": {"r²SCAN+rVV10": 0.41, "RPBE": 0.28, "PBEsol": 0.39}, "energy per atom over the bulk metal": {"r²SCAN+rVV10": -0.54, "RPBE": -0.55, "PBEsol": -0.5}, "binding per atom, against free atoms": {"r²SCAN+rVV10": 2.22, "RPBE": 1.29, "PBEsol": 2.08}, "binding against two clusters, of 4 and 2 atoms": {"r²SCAN+rVV10": 0.59, "RPBE": 0.44, "PBEsol": 0.56}, "binding against two clusters, of 3 and 3 atoms": {"r²SCAN+rVV10": 0.68, "RPBE": 0.46, "PBEsol": 0.62}}, "agreement_on_the_sign": {"heaped less flat, for the whole cluster (positive if flat is lower)": "all 3 methods agree", "binding per atom, against lone adatoms": "all 3 methods agree"}, "structures_in_r²SCAN+rVV10": {"surface_cell_ang": [[10.95, -7.74], [7.3, 10.33]], "flat": {"shape": "planar", "raised_atoms": 0, "distances_between_neighbours_ang": [2.62, 2.62, 2.62, 2.62, 2.69, 2.69, 3.12, 3.12, 3.16], "each_atom's_nearest_in_the_slab_ang": ["W 2.55, W 2.64, W 2.83", "W 2.63, W 2.63, W 2.91", "W 2.63, W 2.63, W 2.91", "W 2.55, W 2.64, W 2.83", "W 2.58, W 2.58, W 2.94", "W 2.61, W 2.61, W 2.96"], "heights_over_the_clean_slab's_highest_atom_but_H_ang": [2.02, 2.05, 2.05, 2.02, 2.01, 2.07], "largest_move_of_a_slab_atom_but_H_ang": 0.11, "bader_charge_e": -0.49, "atoms'_Hirshfeld_moments_muB": [0.0, 0.0, 0.0, 0.0, 0.0, 0.0], "moment_of_the_cell_muB": 0.0, "work_function_eV": 4.52, "binding_within_the_cluster_lifted_off_and_frozen_eV": 1.35, "binding_of_that_frozen_cluster_to_the_slab_eV": 12.0, "distance_to_its_periodic_image_ang": 6.4, "atoms_from_its_middle_ang": ["Zn 0.65 3.36 -0.02", "Zn 1.50 0.87 0.01", "Zn -0.32 -1.71 0.01", "Zn -2.94 -1.74 -0.02", "Zn 2.30 -1.63 -0.03", "Zn -1.19 0.84 0.03"], "nearest_slab_atoms_ang": ["W -0.43 2.24 -2.03", "W -2.25 -0.34 -2.03", "W 3.28 -0.27 -1.99", "W 1.34 -3.00 -1.99", "W 2.37 2.31 -2.01", "W -1.38 -3.01 -2.01", "W 0.49 -0.35 -2.09", "W 1.42 4.88 -2.03", "W -4.12 -2.97 -2.03", "W 4.10 -2.90 -1.96", "W -1.32 4.82 -1.99", "W -4.98 -0.36 -1.99", "W -3.17 2.24 -2.00"]}, "heaped": {"shape": "three-dimensional", "raised_atoms": 1, "distances_between_neighbours_ang": [2.45, 2.46, 2.64, 2.65, 2.65, 2.66, 2.67, 2.7, 2.73], "each_atom's_nearest_in_the_slab_ang": ["W 2.57, W 2.69, W 2.92, W 2.94", "W 3.82", "W 2.63, W 2.65, W 3.00", "W 2.57, W 2.70, W 2.91", "W 2.61, W 2.62, W 2.96", "W 2.59, W 2.60, W 2.79"], "heights_over_the_clean_slab's_highest_atom_but_H_ang": [2.02, 3.77, 2.11, 2.02, 2.1, 2.01], "largest_move_of_a_slab_atom_but_H_ang": 0.16, "bader_charge_e": -0.42, "atoms'_Hirshfeld_moments_muB": [0.0, 0.0, 0.0, 0.0, 0.0, 0.0], "moment_of_the_cell_muB": 0.0, "work_function_eV": 4.6, "binding_within_the_cluster_lifted_off_and_frozen_eV": 1.51, "binding_of_that_frozen_cluster_to_the_slab_eV": 10.63, "distance_to_its_periodic_image_ang": 7.3, "atoms_from_its_middle_ang": ["Zn 0.24 1.62 -0.32", "Zn -0.72 0.18 1.43", "Zn 0.96 -1.01 -0.23", "Zn -1.70 -1.23 -0.32", "Zn -2.40 1.37 -0.24", "Zn 3.62 -0.93 -0.33"], "nearest_slab_atoms_ang": ["W 1.13 2.88 -2.38", "W -2.64 -2.46 -2.38", "W 2.82 -2.43 -2.28", "W 4.77 0.25 -2.34", "W -3.51 0.12 -2.25", "W -1.60 2.84 -2.26", "W 2.02 0.32 -2.23", "W 0.09 -2.44 -2.28", "W -0.73 0.20 -2.39", "W 5.61 -2.37 -2.27", "W -4.36 2.76 -2.25"]}}, "lone_adatom": {"binding_against_the_free_atom_eV": {"r²SCAN+rVV10": 1.96, "RPBE": 1.13, "PBEsol": 1.83}, "in_r²SCAN+rVV10": {"each_atom's_nearest_in_the_slab_ang": ["W 2.57, W 2.57, W 2.94, W 2.95"], "heights_over_the_clean_slab's_highest_atom_but_H_ang": [1.97], "largest_move_of_a_slab_atom_but_H_ang": 0.06, "bader_charge_e": -0.04, "atoms'_Hirshfeld_moments_muB": [0.0], "moment_of_the_cell_muB": 0.0, "work_function_eV": 4.8}}, "free_atom's_unpaired_electrons": {"r²SCAN+rVV10": 0.0, "RPBE": 0.0, "PBEsol": 0.0}, "bulk_metal_cohesive_energy_eV": {"r²SCAN+rVV10": 1.69, "RPBE": 0.74, "PBEsol": 1.58}, "clean_slab_in_r²SCAN+rVV10": {"work_function_eV": 4.98}, "other_runs": "Those of the lone adatom, the clean slab and the other references are in this pair's record of two atoms, and each smaller cluster's in its own.", "notes_on_the_results": {"doubts": ["With 6 Zn a learned potential gave a lower structure that came too near its periodic image, such as an endless chain, so a larger cell may hold a lower and longer shape."]}, "run_times": ["search for a cluster's structures on the learned potential PET-MAD-S v1.6.0 (102 atoms): 496 s on 8 vCPUs (AMD EPYC).", "search for a cluster's structures on the learned potential PET-OMat-S v1.0.0 (102 atoms): 368 s on 8 vCPUs (AMD EPYC).", "r²SCAN+rVV10 points of a first look at a cluster (first steps chosen on PET-MAD-S v1.6.0, corrected to them), in the DFT code, 10 runs (102 atoms): 177 to 447 s each on 8 vCPUs (AMD EPYC, AMD EPYC 9755, Intel Xeon).", "r²SCAN+rVV10 points of a first look at a cluster (first steps chosen on PET-OMat-S v1.0.0, corrected to them), in the DFT code, 6 runs (102 atoms): 172 to 451 s each on 8 vCPUs (AMD EPYC, AMD EPYC 9755, Intel Xeon).", "r²SCAN+rVV10 points that relax a cluster (first steps chosen on PET-OMat-S v1.0.0, corrected to them), in the DFT code (102 atoms): 373 s on 8 vCPUs (AMD EPYC).", "r²SCAN+rVV10 points that relax a cluster, with the search for lower states (first steps chosen on PET-OMat-S v1.0.0, corrected to them), in the DFT code (102 atoms): 875 s on 32 vCPUs (AMD EPYC 9755).", "r²SCAN+rVV10 points that relax a cluster, with the search for lower states (first steps chosen on PET-MAD-S v1.6.0, corrected to them), in the DFT code, 2 runs (102 atoms): 643 to 1,100 s each on 32 vCPUs (AMD EPYC, AMD EPYC 9755).", "RPBE points that relax a cluster, with the search for lower states (first steps chosen on PET-MAD-S v1.6.0, corrected to them), in the DFT code, 2 runs (102 atoms): 361 to 649 s each on 32 vCPUs (Intel Xeon).", "PBEsol points that relax a cluster, with the search for lower states (first steps chosen on PET-MAD-S v1.6.0, corrected to them), in the DFT code, 2 runs (102 atoms): 217 to 471 s each on 32 vCPUs (Intel Xeon).", "r²SCAN+rVV10 single points of a cluster lifted off its slab, with the search for lower states, in the DFT code, 2 runs (6 atoms): 121 to 280 s each on 8 vCPUs (AMD EPYC 9755, Intel Xeon)."]}